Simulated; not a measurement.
{"series": "Guests on sites of Si at the intrinsic stacking fault on (1 1 1) in zinc-blende SiC", "what_changes": "the guest", "about": "These values are gathered from the members' own records, and the series may have further members that aren't given here. A pair of members is compared in the methods that have both. The methods disagree on it if two put it in opposite orders, each by more than any stated margin, and it's otherwise too close to tell if one is within that margin. Signs are counted likewise. A percentage is null where the mean size is within the margin. Agreement between methods doesn't show that they're right.", "quantities": [{"quantity": "the segregation energy on the site nearest the fault's middle, in eV", "methods_and_checks": [{"for": ["B on a site of Si, at a charge of −1", "Al on a site of Si, at a charge of −1", "Sc on a site of Si, at a charge of −1", "Ga on a site of Si, at a charge of −1", "In on a site of Si, at a charge of −1", "Tl on a site of Si, at a charge of −1"], "about": "Each energy is against a site far from the fault, and is negative where the fault binds the guest. The fault is polar: in r²SCAN an electron's potential energy steps by +0.244 eV across it, as the height rises towards the cation face. So a negative guest lies 0.244 eV higher anywhere above the fault, until free carriers screen the step. Its energies are shifted to count from the crystal on the other side, with the repeated cell's own field taken out. Every method takes r²SCAN's step, so they agree more than they otherwise would. r²SCAN relaxed a member in VASP 6.6.1, with plane waves and PAW, and any other functional is a single point on that structure, scaled to its own volume but for HSE06, which had one k-point and adds r²SCAN's change from that to its mesh. No segregation energy has been checked against a measurement. Any checks and tests that are quoted were made in another program, our DFT code, on like cells. On 33 cases in semiconductors, the two programs' segregation energies differed on average by 0.005 eV (2%) in r²SCAN and 0.004 (2%) in HSE06, and at most by 0.04 of 1.5 eV."}, {"for": ["C on a site of Si, neutral", "S on a site of Si, neutral", "Ti on a site of Si, neutral", "Ge on a site of Si, neutral", "Se on a site of Si, neutral", "Zr on a site of Si, neutral", "Sn on a site of Si, neutral", "Te on a site of Si, neutral", "Hf on a site of Si, neutral", "Pb on a site of Si, neutral"], "about": "Each energy is against a site far from the fault, and is negative where the fault binds the guest. r²SCAN relaxed a member in VASP 6.6.1, with plane waves and PAW, and any other functional is a single point on that structure, scaled to its own volume but for HSE06, which had one k-point and adds r²SCAN's change from that to its mesh. No segregation energy has been checked against a measurement. Any checks and tests that are quoted were made in another program, our DFT code, on like cells. On 33 cases in semiconductors, the two programs' segregation energies differed on average by 0.005 eV (2%) in r²SCAN and 0.004 (2%) in HSE06, and at most by 0.04 of 1.5 eV."}, {"for": ["N on a site of Si, at a charge of +1", "P on a site of Si, at a charge of +1", "V on a site of Si, at a charge of +1", "As on a site of Si, at a charge of +1", "Sb on a site of Si, at a charge of +1", "Bi on a site of Si, at a charge of +1"], "about": "Each energy is against a site far from the fault, and is negative where the fault binds the guest. The fault is polar: in r²SCAN an electron's potential energy steps by +0.244 eV across it, as the height rises towards the cation face. So a positive guest lies 0.244 eV higher anywhere below the fault, until free carriers screen the step. Its energies are shifted to count from the crystal on the other side, with the repeated cell's own field taken out. Every method takes r²SCAN's step, so they agree more than they otherwise would. r²SCAN relaxed a member in VASP 6.6.1, with plane waves and PAW, and any other functional is a single point on that structure, scaled to its own volume but for HSE06, which had one k-point and adds r²SCAN's change from that to its mesh. No segregation energy has been checked against a measurement. Any checks and tests that are quoted were made in another program, our DFT code, on like cells. On 33 cases in semiconductors, the two programs' segregation energies differed on average by 0.005 eV (2%) in r²SCAN and 0.004 (2%) in HSE06, and at most by 0.04 of 1.5 eV."}], "members": [{"member": "B on a site of Si, at a charge of −1", "r2SCAN": 0.135, "HSE06": 0.13, "PBEsol": 0.124}, {"member": "C on a site of Si, neutral", "r2SCAN": 0.021, "HSE06": 0.015, "PBEsol": 0.013}, {"member": "N on a site of Si, at a charge of +1", "r2SCAN": 0.141, "HSE06": 0.133, "PBEsol": 0.135}, {"member": "Al on a site of Si, at a charge of −1", "r2SCAN": 0.04, "HSE06": 0.038, "PBEsol": 0.043}, {"member": "P on a site of Si, at a charge of +1", "r2SCAN": 0.16, "HSE06": 0.163, "PBEsol": 0.161}, {"member": "S on a site of Si, neutral", "note": "The lowest form found isn't the same at every site, so a lower one may have been missed at some.", "r2SCAN": 0.06, "HSE06": 0.001, "PBEsol": 0.103}, {"member": "Sc on a site of Si, at a charge of −1", "r2SCAN": -0.153, "HSE06": -0.163, "PBEsol": -0.107}, {"member": "Ti on a site of Si, neutral", "r2SCAN": -0.096, "HSE06": -0.097, "PBEsol": -0.062}, {"member": "V on a site of Si, at a charge of +1", "r2SCAN": 0.131, "HSE06": 0.136, "PBEsol": 0.158}, {"member": "Ga on a site of Si, at a charge of −1", "r2SCAN": 0.078, "HSE06": 0.075, "PBEsol": 0.082}, {"member": "Ge on a site of Si, neutral", "r2SCAN": -0.007, "HSE06": -0.007, "PBEsol": -0.006}, {"member": "As on a site of Si, at a charge of +1", "r2SCAN": 0.139, "HSE06": 0.142, "PBEsol": 0.139}, {"member": "Se on a site of Si, neutral", "note": "At some sites the cell has almost no gap, so a level is partly filled, and the guest needn't have the cell's charge. The lowest form found isn't the same at every site, so a lower one may have been missed at some.", "r2SCAN": -0.056, "HSE06": -0.085, "PBEsol": 0.266}, {"member": "Zr on a site of Si, neutral", "r2SCAN": -0.223, "HSE06": -0.235, "PBEsol": -0.164}, {"member": "In on a site of Si, at a charge of −1", "r2SCAN": 0.034, "HSE06": 0.038, "PBEsol": 0.057}, {"member": "Sn on a site of Si, neutral", "r2SCAN": -0.05, "HSE06": -0.044, "PBEsol": -0.035}, {"member": "Sb on a site of Si, at a charge of +1", "r2SCAN": 0.096, "HSE06": 0.103, "PBEsol": 0.105}, {"member": "Te on a site of Si, neutral", "note": "At some sites the cell has almost no gap, so a level is partly filled, and the guest needn't have the cell's charge. The lowest form found isn't the same at every site, so a lower one may have been missed at some. Every method takes the structures that r²SCAN prefers. At one or more sites, PBEsol probably prefers another form, so from its own lowest structures its energies would differ.", "r2SCAN": 0.717, "HSE06": 0.844, "PBEsol": 0.674}, {"member": "Hf on a site of Si, neutral", "r2SCAN": -0.205, "HSE06": -0.212, "PBEsol": -0.151}, {"member": "Tl on a site of Si, at a charge of −1", "r2SCAN": 0.098, "HSE06": 0.104, "PBEsol": 0.12}, {"member": "Pb on a site of Si, neutral", "r2SCAN": -0.022, "HSE06": -0.012, "PBEsol": -0.006}, {"member": "Bi on a site of Si, at a charge of +1", "r2SCAN": 0.113, "HSE06": 0.122, "PBEsol": 0.124}], "agreement": {"margin": 0.01, "all methods": {"on_each_member's_sign": {"agree": 18, "disagree": 1, "too_close_to_tell": 3}, "on_each_pair's_order": {"agree": 196, "disagree": 20, "too_close_to_tell": 15}}, "HSE06 against r2SCAN": {"on_each_member's_sign": {"agree": 20, "disagree": 0, "too_close_to_tell": 2}, "on_each_pair's_order": {"agree": 216, "disagree": 3, "too_close_to_tell": 12}, "mean_difference": 0.00173, "mean_absolute_difference_as_percent_of_the_mean_size": 11.6, "mean_absolute_difference_in_changes_between_members_as_percent_of_their_mean_size": 13.7}, "PBEsol against r2SCAN": {"on_each_member's_sign": {"agree": 19, "disagree": 1, "too_close_to_tell": 2}, "on_each_pair's_order": {"agree": 200, "disagree": 16, "too_close_to_tell": 15}, "mean_difference": 0.0283, "mean_absolute_difference_as_percent_of_the_mean_size": 27.3, "mean_absolute_difference_in_changes_between_members_as_percent_of_their_mean_size": 29.0}}}, {"quantity": "the segregation energy on the next site, 2.2 Å from the fault's middle, in eV", "methods_and_checks": [{"for": ["B on a site of Si, at a charge of −1", "Al on a site of Si, at a charge of −1", "Sc on a site of Si, at a charge of −1", "Ga on a site of Si, at a charge of −1", "In on a site of Si, at a charge of −1", "Tl on a site of Si, at a charge of −1"], "about": "Each energy is against a site far from the fault, and is negative where the fault binds the guest. The fault is polar: in r²SCAN an electron's potential energy steps by +0.244 eV across it, as the height rises towards the cation face. So a negative guest lies 0.244 eV higher anywhere above the fault, until free carriers screen the step. Its energies are shifted to count from the crystal on the other side, with the repeated cell's own field taken out. Every method takes r²SCAN's step, so they agree more than they otherwise would. r²SCAN relaxed a member in VASP 6.6.1, with plane waves and PAW, and any other functional is a single point on that structure, scaled to its own volume but for HSE06, which had one k-point and adds r²SCAN's change from that to its mesh. No segregation energy has been checked against a measurement. Any checks and tests that are quoted were made in another program, our DFT code, on like cells. On 33 cases in semiconductors, the two programs' segregation energies differed on average by 0.005 eV (2%) in r²SCAN and 0.004 (2%) in HSE06, and at most by 0.04 of 1.5 eV."}, {"for": ["C on a site of Si, neutral", "S on a site of Si, neutral", "Ti on a site of Si, neutral", "Ge on a site of Si, neutral", "Se on a site of Si, neutral", "Zr on a site of Si, neutral", "Sn on a site of Si, neutral", "Te on a site of Si, neutral", "Hf on a site of Si, neutral", "Pb on a site of Si, neutral"], "about": "Each energy is against a site far from the fault, and is negative where the fault binds the guest. r²SCAN relaxed a member in VASP 6.6.1, with plane waves and PAW, and any other functional is a single point on that structure, scaled to its own volume but for HSE06, which had one k-point and adds r²SCAN's change from that to its mesh. No segregation energy has been checked against a measurement. Any checks and tests that are quoted were made in another program, our DFT code, on like cells. On 33 cases in semiconductors, the two programs' segregation energies differed on average by 0.005 eV (2%) in r²SCAN and 0.004 (2%) in HSE06, and at most by 0.04 of 1.5 eV."}, {"for": ["N on a site of Si, at a charge of +1", "P on a site of Si, at a charge of +1", "V on a site of Si, at a charge of +1", "As on a site of Si, at a charge of +1", "Sb on a site of Si, at a charge of +1", "Bi on a site of Si, at a charge of +1"], "about": "Each energy is against a site far from the fault, and is negative where the fault binds the guest. The fault is polar: in r²SCAN an electron's potential energy steps by +0.244 eV across it, as the height rises towards the cation face. So a positive guest lies 0.244 eV higher anywhere below the fault, until free carriers screen the step. Its energies are shifted to count from the crystal on the other side, with the repeated cell's own field taken out. Every method takes r²SCAN's step, so they agree more than they otherwise would. r²SCAN relaxed a member in VASP 6.6.1, with plane waves and PAW, and any other functional is a single point on that structure, scaled to its own volume but for HSE06, which had one k-point and adds r²SCAN's change from that to its mesh. No segregation energy has been checked against a measurement. Any checks and tests that are quoted were made in another program, our DFT code, on like cells. On 33 cases in semiconductors, the two programs' segregation energies differed on average by 0.005 eV (2%) in r²SCAN and 0.004 (2%) in HSE06, and at most by 0.04 of 1.5 eV."}], "members": [{"member": "B on a site of Si, at a charge of −1", "r2SCAN": 0.018, "HSE06": 0.011, "PBEsol": 0.016}, {"member": "C on a site of Si, neutral", "r2SCAN": 0.046, "HSE06": 0.043, "PBEsol": 0.046}, {"member": "N on a site of Si, at a charge of +1", "r2SCAN": 0.278, "HSE06": 0.282, "PBEsol": 0.28}, {"member": "Al on a site of Si, at a charge of −1", "r2SCAN": -0.029, "HSE06": -0.035, "PBEsol": -0.03}, {"member": "P on a site of Si, at a charge of +1", "r2SCAN": 0.261, "HSE06": 0.267, "PBEsol": 0.261}, {"member": "S on a site of Si, neutral", "note": "The lowest form found isn't the same at every site, so a lower one may have been missed at some.", "r2SCAN": 0.123, "HSE06": 0.093, "PBEsol": 0.185}, {"member": "Sc on a site of Si, at a charge of −1", "r2SCAN": -0.014, "HSE06": -0.031, "PBEsol": -0.003}, {"member": "Ti on a site of Si, neutral", "r2SCAN": -0.004, "HSE06": -0.013, "PBEsol": 0.002}, {"member": "V on a site of Si, at a charge of +1", "r2SCAN": 0.218, "HSE06": 0.216, "PBEsol": 0.221}, {"member": "Ga on a site of Si, at a charge of −1", "r2SCAN": -0.028, "HSE06": -0.035, "PBEsol": -0.028}, {"member": "Ge on a site of Si, neutral", "r2SCAN": -0.017, "HSE06": -0.017, "PBEsol": -0.016}, {"member": "As on a site of Si, at a charge of +1", "r2SCAN": 0.23, "HSE06": 0.236, "PBEsol": 0.23}, {"member": "Se on a site of Si, neutral", "note": "At some sites the cell has almost no gap, so a level is partly filled, and the guest needn't have the cell's charge. The lowest form found isn't the same at every site, so a lower one may have been missed at some.", "r2SCAN": 0.226, "HSE06": 0.212, "PBEsol": 0.551}, {"member": "Zr on a site of Si, neutral", "r2SCAN": -0.001, "HSE06": -0.011, "PBEsol": 0.018}, {"member": "In on a site of Si, at a charge of −1", "r2SCAN": -0.043, "HSE06": -0.048, "PBEsol": -0.038}, {"member": "Sn on a site of Si, neutral", "r2SCAN": -0.041, "HSE06": -0.04, "PBEsol": -0.038}, {"member": "Sb on a site of Si, at a charge of +1", "r2SCAN": 0.2, "HSE06": 0.207, "PBEsol": 0.202}, {"member": "Te on a site of Si, neutral", "note": "At some sites the cell has almost no gap, so a level is partly filled, and the guest needn't have the cell's charge. The lowest form found isn't the same at every site, so a lower one may have been missed at some. Every method takes the structures that r²SCAN prefers. At one or more sites, PBEsol probably prefers another form, so from its own lowest structures its energies would differ.", "r2SCAN": 0.438, "HSE06": 0.374, "PBEsol": 0.656}, {"member": "Hf on a site of Si, neutral", "r2SCAN": -0.002, "HSE06": -0.012, "PBEsol": 0.014}, {"member": "Tl on a site of Si, at a charge of −1", "r2SCAN": -0.032, "HSE06": -0.034, "PBEsol": -0.022}, {"member": "Pb on a site of Si, neutral", "r2SCAN": -0.045, "HSE06": -0.042, "PBEsol": -0.038}, {"member": "Bi on a site of Si, at a charge of +1", "r2SCAN": 0.186, "HSE06": 0.196, "PBEsol": 0.19}], "agreement": {"margin": 0.01, "all methods": {"on_each_member's_sign": {"agree": 18, "disagree": 2, "too_close_to_tell": 2}, "on_each_pair's_order": {"agree": 194, "disagree": 4, "too_close_to_tell": 33}}, "HSE06 against r2SCAN": {"on_each_member's_sign": {"agree": 19, "disagree": 0, "too_close_to_tell": 3}, "on_each_pair's_order": {"agree": 203, "disagree": 0, "too_close_to_tell": 28}, "mean_difference": -0.00677, "mean_absolute_difference_as_percent_of_the_mean_size": 9.0, "mean_absolute_difference_in_changes_between_members_as_percent_of_their_mean_size": 9.7}, "PBEsol against r2SCAN": {"on_each_member's_sign": {"agree": 18, "disagree": 0, "too_close_to_tell": 4}, "on_each_pair's_order": {"agree": 204, "disagree": 2, "too_close_to_tell": 25}, "mean_difference": 0.0314, "mean_absolute_difference_as_percent_of_the_mean_size": 28.1, "mean_absolute_difference_in_changes_between_members_as_percent_of_their_mean_size": 36.2}}}]}